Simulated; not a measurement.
{"subject": "Segregation of B to the Σ11 (332)[1-10] symmetric tilt boundary of W (bcc)", "series": ["Guests at the Σ11 (332)[1-10] symmetric tilt boundary of W (bcc), in which the guest changes", "B at the grain boundaries of W (bcc), in which the boundary changes", "B at the Σ11 (332)[1-10] symmetric tilt boundary of bcc metals, in which the host changes"], "method": "Plane-wave PAW r²SCAN, at a cutoff of 330 eV, with no spin–orbit coupling, zero-point energy or entropy. The periodic cell has 152 sites and one guest for every 0.94 nm² of the boundary, 10.4 Å from its images. Its size is fixed, and its second boundary, whose atoms are held, is 13.1 Å away. The learned potential PET-MAD proposed forms at the boundary from 60 starts. r²SCAN relaxed 6 of those forms, mostly the likeliest to be lowest. The perfect crystal, in a cell of 128 sites, was searched likewise. The starts had the guest both on sites and in holes, and an atom that it replaces goes to the perfect crystal. A guest beside a vacancy wasn't tried, and a large one may lie lower there. Relaxations ran to 0.015 eV/Å, looser than the program's default, on 4 k-points with a Gaussian smearing of 0.25 eV. Each energy is a single point on 21 k-points, at a smearing of 0.15 eV, with a search for lower electronic states, extrapolated to no smearing. In those the program solves a few k-points and interpolates to the rest, which isn't its default, and the search's trials take a coarser mesh. The other cells' meshes are about as dense. The other methods are such single points on r²SCAN's lowest structures, scaled to their own volume of W: PBEsol (330 eV, lengths × 0.9952) and RPBE (330 eV, lengths × 1.0091). Neighbours are an element's atoms up to 1.25 times as far as its nearest. A segregation energy is a form's energy less that of the guest's lowest form in the perfect crystal, so a negative one means that the boundary binds it. Whether the guest would dissolve or precipitate isn't tested.", "known_errors": "In our tests on 14 cases in metals, twice the area moved the lowest segregation energy by 0.04 eV on average (6% of the mean size, and at most 0.20 eV), and the change in the work of separation by 0.05 eV on average (5% of the mean size, and at most 0.39 eV). Harder searches on other potentials found a form over 0.05 eV lower, in the bulk or at the boundary, in none of 40 random cases, and on the faces in 1 of 40.", "lab_check": "This sort missed its lab check, of segregation energies in metals. Differences between guests' enthalpies in one metal were off by 0.43 eV, or 139% of their measured size. The median of three of our higher-energy boundaries stood for a polycrystal. Ours is the lowest site's energy at 0 K, while a measurement is made hot, and averages over many sites.", "clean_boundary": {"method": "r²SCAN", "crystal": "bcc", "sigma": 11, "disorientation_deg": 50.48, "energy_J_m2": 2.578, "excess_volume_A": 0.26, "work_of_separation_J_m2": 5.22, "roomiest_hole_radius_A": 2.06, "roomiest_hole_radius_in_the_bulk_A": 1.77, "repeat_in_coincidence_cells": 1, "found_by": "A search of 6,143 trials on interatomic potentials, ranked by the learned PET-MAD, varied the grains' slide, the boundary's number of atoms and its repeat, at the crystal's composition. r²SCAN relaxed the lowest candidates, and this is the lowest of those that ended soundly, or the simplest that ties with it. Another form lies within 3% of its energy."}, "in_the_perfect_crystal": [{"form": "interstitial", "r²SCAN": {"nearest_site_of_the_clean_cell_A": 1.58, "guest_to_neighbours_A": {"W": [1.97, 1.97, 2.21, 2.21, 2.21, 2.21]}, "guest_Voronoi_volume_A3": 9.6, "largest_move_of_the_host_A": 0.38, "guest_Bader_charge_e": -1.28}}, {"form": "in place of W", "r²SCAN": {"site_without_the_guest": {"neighbours": "14 W at a mean 2.92 Å", "Voronoi_volume_A3": 15.9}, "guest_off_that_site_A": 0.76, "guest_to_neighbours_A": {"W": [2.35, 2.35, 2.36, 2.36, 2.44]}, "guest_Voronoi_volume_A3": 14.9, "largest_move_of_the_host_A": 0.03, "guest_Bader_charge_e": -0.77, "above_the_lowest_eV": 0.6}}], "at_the_boundary": [{"form": "interstitial, 0.7 Å from the plane", "such_places_per_nm2": 8.49, "r²SCAN": {"nearest_site_of_the_clean_cell_A": 1.94, "guest_to_neighbours_A": {"W": [2.16, 2.16, 2.2, 2.24, 2.26, 2.27]}, "guest_Voronoi_volume_A3": 11.3, "largest_move_of_the_host_A": 0.25, "guest_Bader_charge_e": -1.13, "segregation_energy_eV": -2.97}}, {"form": "interstitial, 0.6 Å from the plane", "such_places_per_nm2": 8.49, "r²SCAN": {"nearest_site_of_the_clean_cell_A": 1.75, "guest_to_neighbours_A": {"W": [2.12, 2.21, 2.27, 2.28, 2.35, 2.35]}, "guest_Voronoi_volume_A3": 11.8, "largest_move_of_the_host_A": 0.38, "guest_Bader_charge_e": -1.04, "segregation_energy_eV": -2.93}}, {"form": "interstitial, 2.0 Å from the plane", "such_places_per_nm2": 8.49, "r²SCAN": {"nearest_site_of_the_clean_cell_A": 1.29, "guest_to_neighbours_A": {"W": [2.14, 2.19, 2.2, 2.21, 2.23, 2.26]}, "guest_Voronoi_volume_A3": 11.2, "largest_move_of_the_host_A": 0.93, "guest_Bader_charge_e": -1.17, "segregation_energy_eV": -2.77}}, {"form": "interstitial, 2.0 Å from the plane", "such_places_per_nm2": 8.49, "r²SCAN": {"nearest_site_of_the_clean_cell_A": 1.34, "guest_to_neighbours_A": {"W": [2.1, 2.17, 2.2, 2.21, 2.23, 2.27]}, "guest_Voronoi_volume_A3": 11.2, "largest_move_of_the_host_A": 0.96, "guest_Bader_charge_e": -1.17, "segregation_energy_eV": -2.66}}, {"form": "in place of W, 0.6 Å from the plane", "such_places_per_nm2": 8.49, "r²SCAN": {"site_without_the_guest": {"neighbours": "12 W at a mean 2.87 Å", "Voronoi_volume_A3": 16.1}, "guest_off_that_site_A": 0.82, "guest_to_neighbours_A": {"W": [2.36, 2.36, 2.38, 2.4, 2.43, 2.54, 2.78]}, "guest_Voronoi_volume_A3": 13.7, "largest_move_of_the_host_A": 0.41, "guest_Bader_charge_e": -0.92, "segregation_energy_eV": -1.94}}, {"form": "interstitial, 3.3 Å from the plane", "such_places_per_nm2": 8.49, "r²SCAN": {"nearest_site_of_the_clean_cell_A": 1.17, "guest_to_neighbours_A": {"W": [2.14, 2.19, 2.2, 2.21, 2.25, 2.28]}, "guest_Voronoi_volume_A3": 11.4, "largest_move_of_the_host_A": 1.19, "guest_Bader_charge_e": -1.15, "segregation_energy_eV": -1.81}}], "lowest_form": {"segregation_energy_eV": {"r²SCAN": -2.97, "PBEsol": -2.93, "RPBE": -2.74}, "agreement": "The methods agree on the sign. In r²SCAN, PBEsol and RPBE the boundary binds the guest. They span 0.23 eV, or 8% of the largest."}, "cohesion": {"method": "The cell is parted at the weakest cut that was found for the clean boundary (others may be as weak) by 13 Å of vacuum, with a dipole correction, and relaxed. The change in the work of separation is the guest's energy on the faces less that in its lowest form at the boundary (Rice and Wang's measure), so a positive one strengthens it and a negative one embrittles it. This is ideal brittle parting, with no plasticity, and it matters only as far as the guest gathers there. r²SCAN relaxed 6 of the potential's forms on the faces.", "lab_check": "This sort passed its lab check, of the sign of a guest's effect on cohesion in metals. Most of those measurements are loose, and the size of the change is unchecked.", "with_the_guest_in_its_lowest_form_on_or_just_under_either_face": {"form": "added, 0.2 Å beyond the outermost plane of a face", "r²SCAN": {"guest_to_neighbours_A": {"W": [2.18, 2.3, 2.36, 2.36]}, "largest_move_of_the_host_A": 0.18, "guest_Bader_charge_e": -0.86, "change_in_work_function_eV": 0.11, "segregation_energy_eV": -2.57}, "change_in_work_of_separation_eV_per_guest": {"r²SCAN": 0.4, "PBEsol": 0.44, "RPBE": 0.47}, "at_this_coverage": {"r²SCAN": {"J_m2": 0.07, "percent_of_the_clean_work": 1.3}}, "agreement": "The methods agree on the sign. In r²SCAN, PBEsol and RPBE it raises the work of separation of the boundary. They span 0.07 eV, or 15% of the largest."}, "with_the_guest_left_where_that_cut_finds_it": "the same form"}, "structure": {"about": "The lowest form at the boundary, relaxed in r²SCAN, in Å, from the guest outwards. The boundary is normal to z.", "cell": [[8.963, 5.255, 0.0], [-8.963, 5.255, 0.0], [0.0, 0.0, 26.196]], "atoms": "B 0.00 0.00 0.00; W 0.84 0.54 -1.91; W 0.62 0.75 1.93; W -1.45 -0.97 -1.35; W -1.68 -0.73 1.29; W -1.51 1.68 -0.03; W 0.65 -2.13 0.43; W 2.86 -0.69 1.26; W 0.69 3.18 0.38; W 2.87 1.70 -0.02; W 3.07 -0.89 -1.32; W -1.40 1.96 -2.61; W 0.61 -1.65 3.20; W -1.62 2.19 2.54; W 0.86 -1.87 -3.19; W -1.59 -3.55 -0.03; W -3.65 0.53 -1.69; W -1.38 -0.43 -3.91; W -1.63 -0.20 3.90; W -1.62 -3.08 2.54; W -3.85 0.76 1.80; W 2.87 2.20 2.54; W -3.85 -2.16 0.33; W -1.37 -3.32 -2.60; W 3.13 1.98 -2.58; W 2.90 -3.54 -0.04; W 0.87 3.40 -3.15; W -1.41 4.33 -1.32; W 0.88 1.02 -4.55; W 0.62 1.24 4.57; W 2.87 -0.20 3.90; W 0.62 3.63 3.18; W 0.63 -4.50 1.82; W 2.87 -3.07 2.54; W 3.12 -0.42 -3.90; W 0.82 -4.74 -1.67; W -3.61 -1.85 -3.16; W 3.11 -3.28 -2.59; W -3.87 -1.63 3.17; W 5.10 0.75 1.80; W 5.15 -2.15 0.32; W 5.31 0.51 -1.70; W -3.62 1.01 -4.52; W -1.37 2.44 -5.24; W 0.62 -1.15 5.90; W -1.63 -2.59 5.22; W -3.86 1.24 4.53; W -1.63 2.67 5.22; W -5.89 -0.90 -1.31; W 0.62 -4.03 4.54; W -1.37 -2.82 -5.23; W 0.88 -1.38 -5.89; W 5.10 -1.63 3.16; W 0.88 -4.25 -4.51; W -6.10 -0.68 1.25; W 5.34 -1.85 -3.16; W 2.86 -2.59 5.22; W 2.86 2.67 5.22; W 3.12 2.44 -5.23; W -1.36 0.05 -6.56; W 3.12 -2.82 -5.23; W -1.63 0.28 6.57; W 5.10 1.23 4.54; W -5.85 -0.42 -3.87; W -3.61 -1.38 -5.88; W 5.36 1.01 -4.51; W 0.88 3.88 -5.88; W -3.87 -1.15 5.89; W 2.85 0.28 6.57; W 0.61 4.10 5.89; W -6.10 -0.20 3.88; W 3.12 0.05 -6.56; W 0.88 1.49 -7.24; W 0.61 1.72 7.25; W 7.35 -0.69 1.23; W 5.10 -1.15 5.89; W 5.36 -1.38 -5.88; W 0.61 -3.54 7.25; W 0.88 -3.77 -7.24; W -3.60 1.49 -7.24; W 7.34 -0.21 3.88; W -1.63 -2.10 7.90; W -1.35 -2.34 -7.91; W -3.87 1.72 7.25; W 7.59 -0.43 -3.88; W -1.35 2.92 -7.91; W 2.85 -2.10 7.90; W -1.63 3.16 7.89; W 0.61 -0.67 8.61; W 0.89 -0.90 -8.59; W -5.84 0.05 -6.55; W 3.13 -2.34 -7.91; W 2.85 3.15 7.90; W -6.11 0.28 6.57; W 3.13 2.92 -7.91; W 5.10 1.72 7.25; W 5.37 1.49 -7.24; W -1.35 0.53 -9.24; W -3.60 -0.90 -8.59; W -1.62 0.76 9.24; W -3.87 -0.67 8.61; W 0.89 4.35 -8.59; W 2.86 0.76 9.24; W 3.13 0.53 -9.24; W 0.61 4.58 8.61; W 7.33 0.28 6.57; W 5.09 -0.67 8.61; W 7.60 0.05 -6.56; W 5.37 -0.90 -8.59; W 0.89 1.96 -9.96; W 0.61 2.20 9.97; W 0.61 -3.06 9.96; W 0.89 -3.30 -9.95; W -3.59 1.96 -9.96; W -1.64 -1.61 10.52; W -1.36 -1.86 -10.58; W -3.87 2.20 9.96; W -5.83 0.53 -9.24; W 2.84 -1.61 10.52; W -6.10 0.76 9.24; W 3.13 -1.86 -10.58; W -1.36 3.39 -10.58; W -1.64 3.64 10.52; W 0.90 -0.43 -11.30; W 5.09 2.20 9.96; W 0.65 -0.17 11.43; W 5.38 1.96 -9.95; W 3.13 3.39 -10.58; W 7.34 0.76 9.24; W -3.59 -0.43 -11.31; W -1.59 1.25 11.79; W 7.61 0.53 -9.24; W -1.33 1.01 -11.86; W -3.83 -0.17 11.43; W 2.89 1.25 11.79; W -6.12 -1.61 10.52; W 3.15 1.01 -11.86; W 5.38 -0.43 -11.31; W 5.13 -0.17 11.43; W -1.59 -4.00 11.79; W -1.33 -4.24 -11.86; W 0.85 2.46 -12.77; W 0.85 -2.79 -12.77; W -1.38 -1.37 13.06; W -5.81 1.01 -11.86; W -6.07 1.25 11.79; W 3.10 -1.37 13.06; W -3.63 2.46 -12.77; W -3.63 -2.79 -12.77; W -1.38 3.88 13.06; W -8.07 -0.43 -11.31; W -8.31 -0.17 11.43; W -5.86 -1.37 13.06"}, "run_times": ["relaxations with the learned potential PET-MAD, which propose the guest's sites, 4 runs (128 to 152 atoms): 77 to 309 s each on 16 vCPUs (AMD EPYC, Intel Xeon).", "r²SCAN relaxation, 23 runs (128 to 153 atoms): 105 to 1,150 s each on 8 vCPUs (AMD EPYC, AMD EPYC 9755, Intel Xeon).", "r²SCAN single point, with a search for lower electronic states, in the DFT code, 3 runs (128 to 129 atoms): 31 to 38 s each on one H200.", "PBEsol stresses of the perfect crystal, for its lattice, in the DFT code (1 atoms): 4 s on 16 vCPUs (AMD EPYC).", "PBEsol single point, with a search for lower electronic states, in the DFT code, 2 runs (128 to 129 atoms): 14 to 17 s each on one H200.", "RPBE stresses of the perfect crystal, for its lattice, in the DFT code (1 atoms): 5 s on 16 vCPUs (AMD EPYC).", "RPBE single point, with a search for lower electronic states, in the DFT code, 2 runs (128 to 129 atoms): 12 to 17 s each on one H200.", "r²SCAN single point, with a search for lower electronic states, in the DFT code, 8 runs (152 to 153 atoms): 652 to 1,271 s each on 16 vCPUs (AMD EPYC, Intel Xeon).", "PBEsol single point, with a search for lower electronic states, in the DFT code, 2 runs (152 to 153 atoms): 431 to 736 s each on 16 vCPUs (Intel Xeon).", "RPBE single point, with a search for lower electronic states, in the DFT code, 2 runs (152 to 153 atoms): 455 to 505 s each on 16 vCPUs (Intel Xeon).", "r²SCAN single point, with a search for lower electronic states, in the DFT code, 2 runs (152 to 153 atoms): 55 to 67 s each on one H100.", "PBEsol single point, with a search for lower electronic states, in the DFT code, 2 runs (152 to 153 atoms): 29 to 31 s each on one H100.", "RPBE single point, with a search for lower electronic states, in the DFT code, 2 runs (152 to 153 atoms): 28 to 34 s each on one H100."]}